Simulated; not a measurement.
{"reaction": "RuO4 + SiF(OSiH3)3 → RuO3(OSi(OSiH3)3)F", "site": "SiF(OSiH3)3 stands for a fluoride. The surface is silica.", "what": "Addition across Ru=O. It breaks Si–F, and makes Ru–F and Si–O.", "about": "In area-selective deposition, unwanted growth often starts at a few sites or flaws of the surface that should stay bare. This is one first reaction at such a site, of a precursor, a fragment of one, an inhibitor, a co-reactant or a by-product. The second reactant is a small molecule that stands for one site of a surface, and its other groups only cap the bonds that would go on into the solid. It's free in the gas, so it lacks the solid's stiffness, crowding and neighbouring sites, and a cap that bends round and binds can set a value or a trend. Each molecule is taken as a monomer, though some dimerise, as many of Al's do. The entropies and rates are those of two free molecules, so they don't give a chance of sticking to a surface. The reaction was listed by rule, so the same pair may react faster in another way, and its molecules may never have been made. A complex may be held by a cap, and needn't be the lowest. Formulas show which atoms were joined at the start, and no multiple bonds.", "method": {"program": "PySCF 2.15.1, in Gaussian basis sets with density fitting. Elements beyond Kr have scalar-relativistic core potentials, and lighter ones no relativity.", "search": "The learned potential OrbMol-v2 searched each molecule's shapes, conformers and spins. It sought the path from random guesses with the bonds half made, and by drawing the free molecules together, and followed each saddle down on both sides. Isomers of one complex are taken to interconvert freely.", "structures": "The lowest few forms of each molecule and the lowest path's saddles were relaxed in ωB97X-D3(BJ), in def2-TZVP with def2-SVP on C and H. So were that path's intermediates, and the reactants' complex and the deepest one where the potential binds them by over 34 kJ/mol, in one whole spin. That functional also gave the harmonic vibrations (by finite differences), the dipoles, the Mayer bond orders and the Hirshfeld charges, whose free atoms are spherical, spin-restricted Hartree–Fock ones.", "energies": "Single points on those structures in def2-TZVPD, with no counterpoise correction. ωB97M-V is the main method, and each molecule has the spin that is lowest in it. Open shells are unrestricted, and so is a singlet saddle, pair's complex or molecule with a partly filled d shell, where ωB97X-D3(BJ) finds that lower. Those states were tested for stability only in that functional, from which the others start. The d⁰ molecules of Cr, Ru and Os were tested too, unless a doubt says otherwise, but are taken as open shells only where all four functionals prefer that by 8 kJ/mol or more, since exact exchange favours it. Other singlet molecules are restricted and untested. r²SCAN has no exact exchange, and usually puts barriers too low. Spin–orbit coupling is left out, but for the levels of free O, OH and halogen atoms, which are from separate first-order PBE0 runs in our DFT code.", "thermal_terms": "Ideal gases at 1 bar, of rigid rotors with unscaled harmonic vibrations, each in one conformer. The entropy of modes under about 100 cm⁻¹ is damped by Grimme's formula. All the methods share these terms.", "rates": "Transition-state theory from the free reactants over each saddle, with Eckart's tunnelling. That is in series with their meeting, as hard spheres 5 Å across, and with the products' parting, by detailed balance with such a meeting (or for a single product, with its falling apart at kT/h). They're forward rates, in the limit of high pressure, with any complex in a steady state. An error of 10 kJ/mol changes one eightfold at 300 °C. The shared entropies' error can be tenfold too, and isn't in the spread."}, "known_errors": ["Against measurements on small molecules, ωB97M-V missed three of our five marks. Its reaction enthalpies are off by 7 kJ/mol on average (8%) in 27 cases with no transition metal, which passed, and by 20 (24%) in 14 with one, which missed. Its 16 rates of abstraction are off threefold on average, which passed. Its 12 other rates are off twentyfold, and their changes between like cases by 106%, which missed. The worst are its only two of transition metals: Ti(NMe2)4 with NH3 is ten million times too slow, for no known reason, and Fe(CO)4 with H2, which changes spin, 20,000 times too fast. Its 20 activation energies are off by 7 kJ/mol (42%), which missed. In that order CCSD(T), which lacks that Ti case, is off by 6%, 16%, elevenfold, eightfold and 21%. Four more cases have no calculated rate. Nearly all the rates are of silanes and germanes, and none is of Mo, W, Ru, Rh or Ir, nor of an exchange between centres, a silylation, an addition to an oxo or a transfer of O.", "In 47 random cases with a rate, most of them small, a separate search from other random starts gave one over ten times higher in 1 (2%), by 300,000 times, and over ten times lower in 2.", "DFT refines only the potential's lowest saddle for a stage, unless that fails. ", "No site's model was checked against a measurement on a surface. So a small difference between two sites may be chance."], "molecules": {"RuO4": {"spin": "singlet", "charges_e": ["Ru +1.07"], "dipole_D": 0.0, "symmetry_number": 12}, "SiF(OSiH3)3": {"spin": "singlet", "reacting_bonds": ["Si–F 1.58 Å, order 1.22"], "charges_e": ["Si +0.63"], "dipole_D": 2.32, "symmetry_number": 3}, "RuO3(OSi(OSiH3)3)F": {"spin": "singlet", "reacting_bonds": ["Ru–F 1.91 Å, order 0.83", "Si–O 1.65 Å, order 1.04"], "charges_e": ["Ru +1.08", "Si +0.59"], "dipole_D": 2.43, "symmetry_number": 1}}, "the_parted_bond_in_the_product": "Si–F 4.98 Å, order 0.00", "reaction_enthalpy_at_298_K_kJ_mol": {"ωB97M-V": 138.7, "PW6B95-D3(BJ)": 141.5, "PBE0-D3(BJ)": 142.4, "r²SCAN-D4": 130.8, "range": "11.6 kJ/mol, 8% of their mean size", "signs": "agree"}, "of_which_zero_point_kJ_mol": 2.4, "reaction_entropy_at_298_K_J_mol_K": -153.6, "ωB97M-V_reaction_free_energy_at_1_bar_kJ_mol": {"100 °C": 196.9, "200 °C": 213.4, "300 °C": 229.8, "400 °C": 246.1}, "paths": [{"whole_spin": "singlet", "tries": 224, "path": "The lowest found. A lower one may exist.", "stages": [{"saddle_between": "the reactants' complex and the product, by descents in DFT", "imaginary_mode_cm-1": "96i", "enthalpy_over_the_free_reactants_at_298_K_kJ_mol": {"ωB97M-V": 127.8, "PW6B95-D3(BJ)": 127.5, "PBE0-D3(BJ)": 132.7, "r²SCAN-D4": 116.7, "range": "16.0 kJ/mol, 13% of their mean size", "signs": "agree"}, "of_which_zero_point_kJ_mol": 3.6, "entropy_at_298_K_J_mol_K": -182.5, "parting": ["Si–F 2.18 Å, order 0.25"], "forming": ["Ru–F 2.05 Å, order 0.55", "Si–O 1.72 Å, order 0.84"], "charge_on_the_first_reactants_atoms_e": 0.21, "structure_Å": "Ru 0.00 0.00 0.00; O 1.58 -0.34 0.30; O -0.33 0.04 -1.61; O -0.16 1.57 0.48; O -1.29 -0.53 1.17; F -0.18 -2.03 -0.22; Si -1.70 -2.19 1.33; O -0.55 -3.08 2.04; Si -0.51 -3.77 3.54; H -0.48 -2.73 4.60; H 0.73 -4.58 3.61; H -1.69 -4.65 3.74; O -2.81 -1.97 2.52; Si -4.45 -1.87 2.52; H -4.88 -1.39 3.85; H -5.05 -3.21 2.26; H -4.91 -0.92 1.47; O -2.57 -2.81 0.12; Si -2.29 -3.41 -1.39; H -2.03 -2.31 -2.35; H -1.18 -4.38 -1.38; H -3.54 -4.10 -1.79"}], "lowest_complexes_found": [{"what": "the reactants' complex", "enthalpy_over_the_free_reactants_at_298_K_kJ_mol": {"ωB97M-V": -19.2, "PW6B95-D3(BJ)": -24.8, "PBE0-D3(BJ)": -17.4, "r²SCAN-D4": -20.2, "range": "7.4 kJ/mol, 36% of their mean size", "signs": "agree"}, "entropy_at_298_K_J_mol_K": -142.3, "parting": ["Si–F 1.60 Å, order 1.12"], "forming": ["Ru–F 3.10 Å, order 0.04", "Si–O 3.27 Å, order 0.00"], "charge_on_the_first_reactants_atoms_e": 0.05}]}], "rates": {"°C": [100, 200, 300, 400], "log10_rate_constant_cm3_per_molecule_and_s": {"ωB97M-V": [-34.2, -30.1, -27.4, -25.5], "PW6B95-D3(BJ)": [-34.5, -30.3, -27.5, -25.6], "PBE0-D3(BJ)": [-34.8, -30.6, -27.9, -25.9], "r²SCAN-D4": [-33.0, -29.1, -26.5, -24.8], "range": [1.8, 1.5, 1.4, 1.1]}, "ωB97M-V_log10_chance_per_collision": [-24.6, -20.5, -17.9, -16.0], "ωB97M-V_limited_at_300_°C_by": "a saddle", "ωB97M-V_tunnelling_factor_at_the_highest_saddle": [1.0, 1.0, 1.0, 1.0]}, "doubts": ["Some of these results are doubtful; see the notes after them."], "notes_on_the_results": {"doubts": ["In ωB97X-D3(BJ) RuO3(OSi(OSiH3)3)F has a singlet form at least 86 kJ/mol lower, in which a new O–O bond has formed, so it may not last.", "RuO3(OSi(OSiH3)3)F also has an open-shell singlet, whose energy over the closed shell in kJ/mol is -8 in ωB97M-V, -2 in PW6B95-D3(BJ), +2 in PBE0-D3(BJ), +17 in r²SCAN-D4. Exact exchange favours such states, and the functionals don't all clearly prefer it, so every method's values are for the closed shell.", "DFT didn't confirm the potential's lowest saddle for a stage of the singlet path, so the one given is from its next, which was up to 39 kJ/mol higher."]}, "run_times": ["search over shapes, conformers and spins, with the learned potential OrbMol-v2, 3 runs (5 to 22 atoms): 20 to 288 s each on 4 vCPUs (AMD EPYC, Intel Xeon).", "ωB97X-D3(BJ) relaxations and vibrations, and single points in four functionals, in PySCF, 2 runs (5 atoms): 175 to 1,691 s each on 8 vCPUs (AMD EPYC).", "ωB97X-D3(BJ) relaxations and vibrations, and single points in four functionals, in PySCF (17 atoms): 857 s on 16 vCPUs (AMD EPYC).", "ωB97X-D3(BJ) relaxations and vibrations, and single points in four functionals, in PySCF, 3 runs (22 atoms): 6,029 to 11,421 s each on 32 vCPUs (AMD EPYC).", "search for a reaction's path, with the learned potential OrbMol-v2, 2 runs (22 atoms): 608 to 1,218 s each on 16 vCPUs (AMD EPYC, Intel Xeon).", "ωB97X-D3(BJ) saddle search and vibrations, and single points in four functionals, in PySCF, 2 runs (22 atoms): 28,393 to 28,914 s each on 32 vCPUs (AMD EPYC).", "ωB97X-D3(BJ) relaxation of a complex, its vibrations, and single points in four functionals, in PySCF (22 atoms): 4,770 s on 32 vCPUs (AMD EPYC)."]}